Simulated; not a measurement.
{"formula": "Cu15Ge4", "space_group": "I-43d", "property": "Bader charges", "method": {"name": "r²SCAN, with Bader's analysis of the density", "program": "our DFT code", "known_error": "In our tests on over 100 crystals, our DFT code's and VASP's mean charges of an element differed by 0.01 e in the median, and by about 0.3 e at most, in perchlorates, where our DFT code's match a calculation with all the electrons."}, "notes": ["A Bader charge is not an oxidation state: in a salt it's usually smaller, and in an alloy it also counts how the atoms share the space.", "Our own script averages the atoms' charges, and gives any maximum of the density on a bond between two like atoms of a non-metal or metalloid to those atoms.", "Electrons between the atoms, as in an electride, count as an atom's unless the density has a maximum there."], "structure": {"cell": {"a": 9.778}, "sites": [["Cu", "12a", 0.375, 0, 0.25], ["Cu", "48e", 0.0377, 0.3926, 0.1659], ["Ge", "16c", 0.2048, 0.2048, 0.2048]], "relaxed_in": "r²SCAN", "starting_structure": "a guess, made by putting other elements into another crystal's structure, and relaxing or resizing it with learned potentials"}, "values": {"mean_charges_e": {"Cu": 0.04, "Ge": -0.14}, "mean_basin_volumes_Å3": {"Cu": 11.7, "Ge": 14.6}}, "ground_state": {"method": "r²SCAN", "program": "our DFT code", "energy_above_hull_meV_per_atom": 15, "magnetic_order": "none"}, "run_times": {"this_property": ["Our DFT code, r²SCAN single point with Bader charges (38 atoms, 6×6×6 k-mesh): 80 s on 16 vCPUs (Intel Xeon)."]}}